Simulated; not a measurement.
{"series": "Thermal ALD from MoO2I2 and CH3OH", "what_changes": "the film or its face", "about": "These values are gathered from the members' own records, and the series may have further members that aren't given here. A pair of members is compared in the methods that have both. The methods disagree on it if two put it in opposite orders, each by more than any stated margin, and it's otherwise too close to tell if one is within that margin. Signs are counted likewise. A percentage is null where the mean size is within the margin. Agreement between methods doesn't show that they're right.", "quantities": [{"quantity": "the lowest temperature at which the precursor by itself goes on depositing its metal, or a carbide, nitride, oxide or phosphide of it, in K", "methods_and_checks": ["Our own mean-field simulations of thermal ALD on one face of the film, every 25 °C from 50 to 650 °C, with rate constants from plane-wave DFT: rev-vdW-DF2's structures and vibrations, and each functional's single points. Doses are 10 Pa of the precursor for 2 s and 100 Pa of each co-reactant for 10 s. optB88-vdW is close kin to rev-vdW-DF2, and RPBE has no dispersion, which can give a molecule a false barrier to landing. The model has only the film's own surface and buries free carbon only where a quantity says so, so it can miss the decomposition that ends a real window. It assumes that by-products never return, so that an uphill cycle can run, that a dose of Si or B limits itself, and that just one layer of a compound film can react in a cycle, and mixes freely. It also assumes that H and a co-reactant's own species don't crowd the precursor's, though in DFT's layers they do. Many windows rest on that, so a note gives rev-vdW-DF2's value with shared crowding where it differs. Each cycle has its own list of steps, whose choice can change a carbon-bearing precursor's growth hundreds of times, and decide whether there is any. A full layer can jam, since a step's products need their whole size in it, which can give a false lack of growth. Growth can be very sensitive to those sizes: making one residue 7% smaller cut one cycle's a hundredfold, and giving fragments that differ only in H their own sizes, in place of one, moved some onsets by over 200 K, in several functionals alike. Growth counts as the film's where it's near its composition, the precursor doesn't go on depositing with its residues, and no one foreign solid stays favoured, with over one atom a nm² of its foreign elements on the face, through all the doses (in unlimited growth, the precursor's) of the last cycle, or of most of the last ones where they swing. One usually is after some dose, so a real film may be impure. Growth doesn't count as self-limited where a longer dose of the precursor, or of a co-reactant with Al or Zn, was found to raise the deposit steeply, to several layers. All four functionals put every checked deposition from a halide, a carbonyl or RuO4 too far uphill, by about half of its enthalpy's mean size, so a lack of growth, or etching, may be false even where they agree. This model missed our pass mark against published processes (70% of each outcome right, and temperatures within 50 K, better than guessing their median and 75% in order). So did an earlier version, whose cases guided its changes. It ran at its own doses, on flat faces, and is fitted to no case, but wasn't built blind to any. Growth counted, self-limited or not, at any temperature that the paper tried, unless one foreign solid stayed favoured. The figures are rev-vdW-DF2's. Its new cases are too few for a pass. Of 6 processes that grew the metal, it grew it in 3, but all of those are just old cases with one more dose. In 6 that grew an oxide or a nitride, it grew no metal, but nothing else either. For 7 precursors, its temperatures of decomposition were a mean 219 K from the published ones (42% of the absolute temperature; +162 K with its sign), or 120 K (23%; +40 K) if their carbon can become graphite, against 85 K for guessing their median. Many of the published ones are only upper bounds, and one is disputed. On the old cases, which are no test of the changes, it grew the metal in 19 of the 24 that did (RPBE in 4, and rev-vdW-DF2 in 2 if every adsorbate crowds every other), and wrongly in 3 of the 11 that didn't. It was off by 78 K (16%; +58 K) in 18 lowest reported temperatures of growth, against 47 K for guessing, and by 267 K (50%; +255 K) in 8 of decomposition, or 126 K (24%; +37 K) with graphite, against 86 K. Temperatures outside 50 to 650 °C count as those ends, and without graphite 9 of the 15 precursors didn't decompose below 650 °C. Most of the processes that grew the metal burn the ligands of Ru, Rh or Ir, and none confirms the model's growth from a chloride, or of a silicide or an aluminide. The model also missed our pass mark on published processes for Co, Cu, Ni, Pt, W and four nitrides, with no silicide or aluminide among them. They were listed beforehand, but the model was then changed after runs on closely related cycles, and a few weren't calculated. In rev-vdW-DF2 it grew the metal in 13 of 15 that did (7 if every adsorbate crowds every other, and 4 in RPBE), though two of those were only a Cu precursor's own decomposition. The count stayed at 13 until more of nitrogen's steps were added, which made it 14, but that came after these results had been seen, so the gain is no test. It grew the metal in just 2 of 12 more that had been set aside as poorer tests. It grew a conducting nitride in 2 of 10 that did, and only from 450 °C. Of 28 that gave an oxide, another nitride or nothing, it wrongly grew the conductor in 11 (4 with that crowding), and nothing in 14. With O₂ or O₃ as the only co-reactant, all 12 processes of Co, Cu, Ni and W really gave oxides, but it gave the metal in 7. It was off by a mean 122 K (23% of the absolute temperature; +89 K with its sign) in 11 lowest reported temperatures of growth, most of all on the nitrides, against 79 K for guessing their median. In 11 temperatures of decomposition, many only bounds and none on Cu or Ni, it was off by 264 K (51%; +264 K), or 135 K (26%; +84 K) with graphite, against 66 K. Those figures count as 650 °C the 2 that didn't grow below that, and the 7 that didn't decompose (1 with graphite)."], "members": [{"member": "Mo(110)", "note": "None up to 923 K in rev-vdW-DF2, r²SCAN+rVV10, optB88-vdW and RPBE. In rev-vdW-DF2 MoO2I2's dose is over 10,000 times its vapour pressure at 50 to 75 °C, so it would probably just condense there. The model doesn't let it, so any growth there may be false. Near or below the simulated amounts of O*, DFT's layers rebuild the face or react, so their saturation is unsure, and a real face may go on reacting."}, {"member": "Mo(111)", "note": "None up to 923 K in RPBE. MoO2I or MoO3 leaves as fast as its vapour pressure in the model allows at 550 and 650 °C in rev-vdW-DF2; 550 to 650 °C in optB88-vdW. That rate is an upper bound, and the pressure can be several powers of ten off, so any etching, onset or end of growth there is unsure. In rev-vdW-DF2 MoO2I2's dose is over 10,000 times its vapour pressure at 50 to 75 °C, so it would probably just condense there. The model doesn't let it, so any growth there may be false. In rev-vdW-DF2 at 325 to 650 °C the cycles leave over 1.5 units of adsorbed oxide on each nm². Its crowding is from DFT's layers, which from 5 or 6 units a nm² are two storeys of linked oxide, so a real face may go on oxidising. Those curves are unsure among O*, and any oxyhalides keep their footprints. ", "rev-vdW-DF2": 523.0, "r²SCAN+rVV10": 573.0, "optB88-vdW": 498.0}, {"member": "Mo(321)", "note": "None up to 923 K in r²SCAN+rVV10 and RPBE. In RPBE it may lie at a temperature above 673 K whose equations couldn't be integrated. In the model all sites are alike, and each fragment and top has the best place that was found, so on this face every site can act as the step's edge, and the terraces have no paths of their own. MoO3 leaves as fast as its vapour pressure in the model allows at 650 °C in rev-vdW-DF2. That rate is an upper bound, and the pressure can be several powers of ten off, so any etching, onset or end of growth there is unsure. In rev-vdW-DF2 MoO2I2's dose is over 10,000 times its vapour pressure at 50 to 75 °C, so it would probably just condense there. The model doesn't let it, so any growth there may be false. Near or below the simulated amounts of O*, DFT's layers rebuild the face or react, so their saturation is unsure, and a real face may go on reacting.", "rev-vdW-DF2": 523.0, "optB88-vdW": 523.0}], "agreement": {"margin": 25.0, "all methods": {"on_each_member's_sign": {"agree": 2, "disagree": 0}, "on_each_pair's_order": {"agree": 0, "disagree": 0, "too_close_to_tell": 1}}, "optB88-vdW against rev-vdW-DF2": {"on_each_member's_sign": {"agree": 2, "disagree": 0}, "on_each_pair's_order": {"agree": 0, "disagree": 0, "too_close_to_tell": 1}, "mean_difference": -12.5, "mean_absolute_difference_as_percent_of_the_mean_size": 2.4, "mean_absolute_difference_in_changes_between_members_as_percent_of_their_mean_size": null}}}, {"quantity": "the width of the film's window of self-limited growth up to 400 °C, in K (25 for each temperature in it)", "methods_and_checks": ["Our own mean-field simulations of thermal ALD on one face of the film, every 25 °C from 50 to 650 °C, with rate constants from plane-wave DFT: rev-vdW-DF2's structures and vibrations, and each functional's single points. Doses are 10 Pa of the precursor for 2 s and 100 Pa of each co-reactant for 10 s. optB88-vdW is close kin to rev-vdW-DF2, and RPBE has no dispersion, which can give a molecule a false barrier to landing. The model has only the film's own surface and buries free carbon only where a quantity says so, so it can miss the decomposition that ends a real window. It assumes that by-products never return, so that an uphill cycle can run, that a dose of Si or B limits itself, and that just one layer of a compound film can react in a cycle, and mixes freely. It also assumes that H and a co-reactant's own species don't crowd the precursor's, though in DFT's layers they do. Many windows rest on that, so a note gives rev-vdW-DF2's value with shared crowding where it differs. Each cycle has its own list of steps, whose choice can change a carbon-bearing precursor's growth hundreds of times, and decide whether there is any. A full layer can jam, since a step's products need their whole size in it, which can give a false lack of growth. Growth can be very sensitive to those sizes: making one residue 7% smaller cut one cycle's a hundredfold, and giving fragments that differ only in H their own sizes, in place of one, moved some onsets by over 200 K, in several functionals alike. Growth counts as the film's where it's near its composition, the precursor doesn't go on depositing with its residues, and no one foreign solid stays favoured, with over one atom a nm² of its foreign elements on the face, through all the doses (in unlimited growth, the precursor's) of the last cycle, or of most of the last ones where they swing. One usually is after some dose, so a real film may be impure. Growth doesn't count as self-limited where a longer dose of the precursor, or of a co-reactant with Al or Zn, was found to raise the deposit steeply, to several layers. All four functionals put every checked deposition from a halide, a carbonyl or RuO4 too far uphill, by about half of its enthalpy's mean size, so a lack of growth, or etching, may be false even where they agree. This model missed our pass mark against published processes (70% of each outcome right, and temperatures within 50 K, better than guessing their median and 75% in order). So did an earlier version, whose cases guided its changes. It ran at its own doses, on flat faces, and is fitted to no case, but wasn't built blind to any. Growth counted, self-limited or not, at any temperature that the paper tried, unless one foreign solid stayed favoured. The figures are rev-vdW-DF2's. Its new cases are too few for a pass. Of 6 processes that grew the metal, it grew it in 3, but all of those are just old cases with one more dose. In 6 that grew an oxide or a nitride, it grew no metal, but nothing else either. For 7 precursors, its temperatures of decomposition were a mean 219 K from the published ones (42% of the absolute temperature; +162 K with its sign), or 120 K (23%; +40 K) if their carbon can become graphite, against 85 K for guessing their median. Many of the published ones are only upper bounds, and one is disputed. On the old cases, which are no test of the changes, it grew the metal in 19 of the 24 that did (RPBE in 4, and rev-vdW-DF2 in 2 if every adsorbate crowds every other), and wrongly in 3 of the 11 that didn't. It was off by 78 K (16%; +58 K) in 18 lowest reported temperatures of growth, against 47 K for guessing, and by 267 K (50%; +255 K) in 8 of decomposition, or 126 K (24%; +37 K) with graphite, against 86 K. Temperatures outside 50 to 650 °C count as those ends, and without graphite 9 of the 15 precursors didn't decompose below 650 °C. Most of the processes that grew the metal burn the ligands of Ru, Rh or Ir, and none confirms the model's growth from a chloride, or of a silicide or an aluminide. The model also missed our pass mark on published processes for Co, Cu, Ni, Pt, W and four nitrides, with no silicide or aluminide among them. They were listed beforehand, but the model was then changed after runs on closely related cycles, and a few weren't calculated. In rev-vdW-DF2 it grew the metal in 13 of 15 that did (7 if every adsorbate crowds every other, and 4 in RPBE), though two of those were only a Cu precursor's own decomposition. The count stayed at 13 until more of nitrogen's steps were added, which made it 14, but that came after these results had been seen, so the gain is no test. It grew the metal in just 2 of 12 more that had been set aside as poorer tests. It grew a conducting nitride in 2 of 10 that did, and only from 450 °C. Of 28 that gave an oxide, another nitride or nothing, it wrongly grew the conductor in 11 (4 with that crowding), and nothing in 14. With O₂ or O₃ as the only co-reactant, all 12 processes of Co, Cu, Ni and W really gave oxides, but it gave the metal in 7. It was off by a mean 122 K (23% of the absolute temperature; +89 K with its sign) in 11 lowest reported temperatures of growth, most of all on the nitrides, against 79 K for guessing their median. In 11 temperatures of decomposition, many only bounds and none on Cu or Ni, it was off by 264 K (51%; +264 K), or 135 K (26%; +84 K) with graphite, against 66 K. Those figures count as 650 °C the 2 that didn't grow below that, and the 7 that didn't decompose (1 with graphite)."], "members": [{"member": "Mo(110)", "note": "In rev-vdW-DF2 MoO2I2's dose is over 10,000 times its vapour pressure at 50 to 75 °C, so it would probably just condense there. The model doesn't let it, so any growth there may be false. Near or below the simulated amounts of O*, DFT's layers rebuild the face or react, so their saturation is unsure, and a real face may go on reacting.", "rev-vdW-DF2": 0.0, "r²SCAN+rVV10": 0.0, "optB88-vdW": 0.0, "RPBE": 0.0}, {"member": "Mo(111)", "note": "MoO2I or MoO3 leaves as fast as its vapour pressure in the model allows at 550 and 625 to 650 °C in rev-vdW-DF2; 550 to 650 °C in optB88-vdW. That rate is an upper bound, and the pressure can be several powers of ten off, so any etching, onset or end of growth there is unsure. In rev-vdW-DF2 MoO2I2's dose is over 10,000 times its vapour pressure at 50 to 75 °C, so it would probably just condense there. The model doesn't let it, so any growth there may be false. In rev-vdW-DF2 at 325 to 650 °C the cycles leave over 1.5 units of adsorbed oxide on each nm². Its crowding is from DFT's layers, which from 5 or 6 units a nm² are two storeys of linked oxide, so a real face may go on oxidising. Those curves are unsure among O*, and any oxyhalides keep their footprints. ", "rev-vdW-DF2": 0.0, "r²SCAN+rVV10": 0.0, "optB88-vdW": 0.0, "RPBE": 0.0}, {"member": "Mo(321)", "note": "In the model all sites are alike, and each fragment and top has the best place that was found, so on this face every site can act as the step's edge, and the terraces have no paths of their own. MoO3 leaves as fast as its vapour pressure in the model allows at 650 °C in rev-vdW-DF2. That rate is an upper bound, and the pressure can be several powers of ten off, so any etching, onset or end of growth there is unsure. In rev-vdW-DF2 MoO2I2's dose is over 10,000 times its vapour pressure at 50 to 75 °C, so it would probably just condense there. The model doesn't let it, so any growth there may be false. Near or below the simulated amounts of O*, DFT's layers rebuild the face or react, so their saturation is unsure, and a real face may go on reacting.", "rev-vdW-DF2": 0.0, "r²SCAN+rVV10": 0.0, "optB88-vdW": 0.0, "RPBE": 0.0}], "agreement": {"margin": 25.0, "all methods but RPBE": {"on_each_member's_sign": {"agree": 0, "disagree": 0, "too_close_to_tell": 3}, "on_each_pair's_order": {"agree": 0, "disagree": 0, "too_close_to_tell": 3}}, "all methods": {"on_each_member's_sign": {"agree": 0, "disagree": 0, "too_close_to_tell": 3}, "on_each_pair's_order": {"agree": 0, "disagree": 0, "too_close_to_tell": 3}}, "r²SCAN+rVV10 against rev-vdW-DF2": {"on_each_member's_sign": {"agree": 0, "disagree": 0, "too_close_to_tell": 3}, "on_each_pair's_order": {"agree": 0, "disagree": 0, "too_close_to_tell": 3}, "mean_difference": 0.0, "mean_absolute_difference_as_percent_of_the_mean_size": null, "mean_absolute_difference_in_changes_between_members_as_percent_of_their_mean_size": null}, "optB88-vdW against rev-vdW-DF2": {"on_each_member's_sign": {"agree": 0, "disagree": 0, "too_close_to_tell": 3}, "on_each_pair's_order": {"agree": 0, "disagree": 0, "too_close_to_tell": 3}, "mean_difference": 0.0, "mean_absolute_difference_as_percent_of_the_mean_size": null, "mean_absolute_difference_in_changes_between_members_as_percent_of_their_mean_size": null}, "RPBE against rev-vdW-DF2": {"on_each_member's_sign": {"agree": 0, "disagree": 0, "too_close_to_tell": 3}, "on_each_pair's_order": {"agree": 0, "disagree": 0, "too_close_to_tell": 3}, "mean_difference": 0.0, "mean_absolute_difference_as_percent_of_the_mean_size": null, "mean_absolute_difference_in_changes_between_members_as_percent_of_their_mean_size": null}}}]}